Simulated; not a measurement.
{"formula": "Sr2ScAlO5", "space_group": "Ima2", "property": "band gap", "method": {"name": "HSE06, without phonons or spin–orbit coupling, but for the values that name the coupling", "program": "dft"}, "notes": ["Coordinates of k are in the reciprocal axes of the conventional cell."], "structure": {"cell": {"a": 14.793, "b": 5.899, "c": 5.667}, "sites": [["Sr", "8c", 0.1147, 0.0177, 0], ["Sc", "4a", 0, 0, 0.4964], ["Al", "4b", 0.25, 0.5741, 0.0169], ["O", "4b", 0.25, 0.6981, 0.3066], ["O", "8c", 0.0132, 0.7478, 0.248], ["O", "8c", 0.1475, 0.0692, 0.4848]], "relaxed_in": "r²SCAN", "starting_structure": "a guess, made by putting other elements into another crystal's structure, and relaxing or resizing it with learned potentials"}, "values": {"band_gap_eV": 4.91, "gap_type": "direct", "valence_top_at": "Γ", "conduction_bottom_at": "Γ", "least_direct_gap_eV": 4.91, "band_gap_with_spin_orbit_eV": 4.91}, "ground_state": {"method": "r²SCAN", "program": "dft", "energy_above_hull_meV_per_atom": 0, "band_gap_eV": 3.88, "magnetic_order": "none"}, "notes_on_the_results": {"notes": ["The valence bands are as high at the zone-boundary point k = (1, 0, 0), to within 0.01 eV.", "Spin–orbit coupling doesn't change the gap in r²SCAN on this structure, and so is taken not to change HSE06's."], "on_the_method": {"known_error": "In our tests on crystals other than halides to which it gave 4 to 6 eV, HSE06 missed 14 measured band gaps by 0.4 eV on average, nearly always too narrow, and 28 edges of absorption by as much, either way."}}, "run_times": {"this_property": ["HSE06 single point with band energies (18 atoms, 32 k-points, bands at 1 k-point): 21 s on 16 vCPUs (AMD EPYC).", "r²SCAN+SOC single point with band energies (18 atoms, 32 k-points, with a search for the band edges over many further k-points): 52 s on 16 vCPUs (AMD EPYC).", "Together these used 19 vCPU-minutes.", "Of these, the runs added for a study of the band edges with spin–orbit coupling (methods run: r²SCAN+SOC) used 14 vCPU-minutes.", "A calculation may also rest on runs that weren't added for it."]}}